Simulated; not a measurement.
{"series": "Adsorption of NH3 on α-Al₂O₃(1-102)", "what_changes": "how the surface is ended", "about": "These values are gathered from the members' own records, and the series may have further members that aren't given here. A pair of members is compared in the methods that have both. The methods disagree on it if two put it in opposite orders, each by more than any stated margin, and it's otherwise too close to tell if one is within that margin. Signs are counted likewise. A percentage is null where the mean size is within the margin. Agreement between methods doesn't show that they're right.", "quantities": [{"quantity": "adsorption energy, in eV", "methods_and_checks": ["Plane-wave PAW DFT, with one adsorbate in a periodic slab's cell. A learned potential proposed the poses, r²SCAN+rVV10 relaxed the best, and the other functionals took its lowest structure, which they relaxed again on metals and left as it was elsewhere, so another form may be lower in them. Each value is for the lowest structure found in which the adsorbate stays whole, counted from the clean slab and the free adsorbate, and is negative for binding. A member that reacted in every start, or in effect in its lowest structure, is missing. Reactions weren't searched for and no barrier was calculated, so a member with no remark on a lower product may be only metastable too. Members can also differ in their cell, as each one's coverage shows, and unlike surfaces in their slab's thickness and in how fully they're ended."], "members": [{"member": "bare α-Al₂O₃(1-102)", "note": "0.8 per nm²; N bonded to the surface's Al at 1.99 Å, hydrogen-bonded", "r²SCAN+rVV10": -1.76, "rev-vdW-DF2": -1.63, "RPBE-D3": -1.56, "HSE06-D3": -1.73, "ωB97M-V": -1.72}, {"member": "fluorinated α-Al₂O₃(1-102), with 8.2 terminal F and 8.2 bridging F per nm²", "note": "0.8 per nm²; N bonded to the surface's Al at 1.95 Å, hydrogen-bonded, with 2 Al–O and 1 Al–F bonds of the slab opened; counted from a metastable form of the clean slab; its class is unchecked against measurements", "r²SCAN+rVV10": -2.35, "rev-vdW-DF2": -2.16, "RPBE-D3": -2.06, "HSE06-D3": -2.27, "ωB97M-V": -2.32}, {"member": "hydroxylated α-Al₂O₃(1-102), with 4.1 terminal OH and 4.1 bridging OH per nm²", "note": "0.8 per nm²; N bonded to the surface's Al at 1.97 Å, hydrogen-bonded; counted from a metastable form of the clean slab; its class is unchecked against measurements", "r²SCAN+rVV10": -1.99, "rev-vdW-DF2": -1.79, "RPBE-D3": -1.74, "HSE06-D3": -1.98, "ωB97M-V": -1.98}], "agreement": {"margin": 0.05, "all methods": {"on_each_member's_sign": {"agree": 3, "disagree": 0}, "on_each_pair's_order": {"agree": 3, "disagree": 0}}, "rev-vdW-DF2 against r²SCAN+rVV10": {"on_each_member's_sign": {"agree": 3, "disagree": 0}, "on_each_pair's_order": {"agree": 3, "disagree": 0}, "mean_difference": 0.173, "mean_absolute_difference_as_percent_of_the_mean_size": 8.5, "mean_absolute_difference_in_changes_between_members_as_percent_of_their_mean_size": 11.9}, "RPBE-D3 against r²SCAN+rVV10": {"on_each_member's_sign": {"agree": 3, "disagree": 0}, "on_each_pair's_order": {"agree": 3, "disagree": 0}, "mean_difference": 0.247, "mean_absolute_difference_as_percent_of_the_mean_size": 12.1, "mean_absolute_difference_in_changes_between_members_as_percent_of_their_mean_size": 15.3}, "HSE06-D3 against r²SCAN+rVV10": {"on_each_member's_sign": {"agree": 3, "disagree": 0}, "on_each_pair's_order": {"agree": 3, "disagree": 0}, "mean_difference": 0.04, "mean_absolute_difference_as_percent_of_the_mean_size": 2.0, "mean_absolute_difference_in_changes_between_members_as_percent_of_their_mean_size": 11.9}, "ωB97M-V against r²SCAN+rVV10": {"on_each_member's_sign": {"agree": 3, "disagree": 0}, "on_each_pair's_order": {"agree": 3, "disagree": 0}, "mean_difference": 0.0267, "mean_absolute_difference_as_percent_of_the_mean_size": 1.3, "mean_absolute_difference_in_changes_between_members_as_percent_of_their_mean_size": 5.1}}}]}